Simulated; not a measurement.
{"series": "Pairs of P on a site of Si with a defect on a site of Si in zircon-type HfSiO4, at the charge +1", "what_changes": "the partner", "about": "These values are gathered from the members' own records, and the series may have further members that aren't given here. A pair of members is compared in the methods that have both. The methods disagree on it if two put it in opposite orders, each by more than any stated margin, and it's otherwise too close to tell if one is within that margin. Signs are counted likewise. A percentage is null where the mean size is within the margin. Agreement between methods doesn't show that they're right.", "quantities": [{"quantity": "the relaxation volume with the Fermi level tied to the conduction band's edge, in Å³", "methods_and_checks": ["Plane-wave PAW DFT, from supercells' stresses, with each method on its own lattice. Against measurements, and as a share of their mean size, HSE06 missed the volumes of 12 dopants in Si, Ge, GaAs and diamond by 20% on average, the pressure shifts of 16 levels in Si, Ge, GaAs and InP by 19%, and the traceless dipoles of 6 defects in Si and diamond by 26%, with every clear sign right. Most of those levels' shifts are largely the band's own. No other host was checked, and so no oxide or nitride."], "members": [{"member": "Al on a site of Si", "HSE06": 7.5, "DD-r²SCAN": 7.4, "HSEsol": 6.8}, {"member": "B on a site of Si", "HSE06": -3.5, "DD-r²SCAN": -3.3, "HSEsol": -4.0}], "agreement": {"margin": 0.7, "all methods": {"on_each_member's_sign": {"agree": 2, "disagree": 0}, "on_each_pair's_order": {"agree": 1, "disagree": 0}}, "DD-r²SCAN against HSE06": {"on_each_member's_sign": {"agree": 2, "disagree": 0}, "on_each_pair's_order": {"agree": 1, "disagree": 0}, "mean_difference": 0.05, "mean_absolute_difference_as_percent_of_the_mean_size": 2.7, "mean_absolute_difference_in_changes_between_members_as_percent_of_their_mean_size": 2.7}, "HSEsol against HSE06": {"on_each_member's_sign": {"agree": 2, "disagree": 0}, "on_each_pair's_order": {"agree": 1, "disagree": 0}, "mean_difference": -0.6, "mean_absolute_difference_as_percent_of_the_mean_size": 10.9, "mean_absolute_difference_in_changes_between_members_as_percent_of_their_mean_size": 1.8}}}]}